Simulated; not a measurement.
{"series": "Thermal ALD from Ni(CO)4 and SiH4", "what_changes": "the film or its face", "about": "These values are gathered from the members' own records, and the series may have further members that aren't given here. A pair of members is compared in the methods that have both. The methods disagree on it if two put it in opposite orders, each by more than any stated margin, and it's otherwise too close to tell if one is within that margin. Signs are counted likewise. A percentage is null where the mean size is within the margin. Agreement between methods doesn't show that they're right.", "quantities": [{"quantity": "the lowest temperature at which the precursor by itself goes on depositing its metal, or a carbide, nitride, oxide or phosphide of it, in K", "methods_and_checks": ["Our own mean-field simulations of thermal ALD on one face of the film, every 25 °C from 50 to 650 °C, with rate constants from plane-wave DFT: rev-vdW-DF2's structures and vibrations, and each functional's single points. Doses are 10 Pa of the precursor for 2 s and 100 Pa of each co-reactant for 10 s. optB88-vdW is close kin to rev-vdW-DF2, and RPBE has no dispersion, which can give a molecule a false barrier to landing. The model has only the film's own surface and buries free carbon only where a quantity says so, so it can miss the decomposition that ends a real window. It assumes that by-products never return, so that an uphill cycle can run, that a dose of Si or B limits itself, and that just one layer of a compound film can react in a cycle, and mixes freely. It also assumes that H and a co-reactant's own species don't crowd the precursor's, though in DFT's layers they do. Many windows rest on that, so a note gives rev-vdW-DF2's value with shared crowding where it differs. Each cycle has its own list of steps, whose choice can change a carbon-bearing precursor's growth hundreds of times, and decide whether there is any. A full layer can jam, since a step's products need their whole size in it, which can give a false lack of growth. Growth can be very sensitive to those sizes: making one residue 7% smaller cut one cycle's a hundredfold, and giving fragments that differ only in H their own sizes, in place of one, moved some onsets by over 200 K, in several functionals alike. Growth counts as the film's where it's near its composition, the precursor doesn't go on depositing with its residues, and no one foreign solid stays favoured, with over one atom a nm² of its foreign elements on the face, through all the doses (in unlimited growth, the precursor's) of the last cycle, or of most of the last ones where they swing. One usually is after some dose, so a real film may be impure. Growth doesn't count as self-limited where a longer dose of the precursor, or of a co-reactant with Al or Zn, was found to raise the deposit steeply, to several layers. All four functionals put every checked deposition from a halide, a carbonyl or RuO4 too far uphill, by about half of its enthalpy's mean size, so a lack of growth, or etching, may be false even where they agree. This model missed our pass mark against published processes (70% of each outcome right, and temperatures within 50 K, better than guessing their median and 75% in order). So did an earlier version, whose cases guided its changes. It ran at its own doses, on flat faces, and is fitted to no case, but wasn't built blind to any. Growth counted, self-limited or not, at any temperature that the paper tried, unless one foreign solid stayed favoured. The figures are rev-vdW-DF2's. Its new cases are too few for a pass. Of 6 processes that grew the metal, it grew it in 3, but all of those are just old cases with one more dose. In 6 that grew an oxide or a nitride, it grew no metal, but nothing else either. For 7 precursors, its temperatures of decomposition were a mean 219 K from the published ones (42% of the absolute temperature; +162 K with its sign), or 120 K (23%; +40 K) if their carbon can become graphite, against 85 K for guessing their median. Many of the published ones are only upper bounds, and one is disputed. On the old cases, which are no test of the changes, it grew the metal in 19 of the 24 that did (RPBE in 4, and rev-vdW-DF2 in 2 if every adsorbate crowds every other), and wrongly in 3 of the 11 that didn't. It was off by 78 K (16%; +58 K) in 18 lowest reported temperatures of growth, against 47 K for guessing, and by 267 K (50%; +255 K) in 8 of decomposition, or 126 K (24%; +37 K) with graphite, against 86 K. Temperatures outside 50 to 650 °C count as those ends, and without graphite 9 of the 15 precursors didn't decompose below 650 °C. Most of the processes that grew the metal burn the ligands of Ru, Rh or Ir, and none confirms the model's growth from a chloride, or of a silicide or an aluminide. The model also missed our pass mark on published processes for Co, Cu, Ni, Pt, W and four nitrides, with no silicide or aluminide among them. They were listed beforehand, but the model was then changed after runs on closely related cycles, and a few weren't calculated. In rev-vdW-DF2 it grew the metal in 13 of 15 that did (7 if every adsorbate crowds every other, and 4 in RPBE), though two of those were only a Cu precursor's own decomposition. The count stayed at 13 until more of nitrogen's steps were added, which made it 14, but that came after these results had been seen, so the gain is no test. It grew the metal in just 2 of 12 more that had been set aside as poorer tests. It grew a conducting nitride in 2 of 10 that did, and only from 450 °C. Of 28 that gave an oxide, another nitride or nothing, it wrongly grew the conductor in 11 (4 with that crowding), and nothing in 14. With O₂ or O₃ as the only co-reactant, all 12 processes of Co, Cu, Ni and W really gave oxides, but it gave the metal in 7. It was off by a mean 122 K (23% of the absolute temperature; +89 K with its sign) in 11 lowest reported temperatures of growth, most of all on the nitrides, against 79 K for guessing their median. In 11 temperatures of decomposition, many only bounds and none on Cu or Ni, it was off by 264 K (51%; +264 K), or 135 K (26%; +84 K) with graphite, against 66 K. Those figures count as 650 °C the 2 that didn't grow below that, and the 7 that didn't decompose (1 with graphite)."], "members": [{"member": "NiSi(010)", "note": "Perhaps lower in rev-vdW-DF2 and optB88-vdW. Any metal from the precursor by itself grows at this compound face's rates, though it would soon cover the face, so such growth may be false. The precursor's carbon has no sink in the model's main runs, so any that stays shuts the face, and limits the growth by assumption. A lack of deposition by the precursor alone, or a window's upper end, is therefore no sign that it's stable. In the other limit, if its carbon can also become graphite with no barrier, which may be too easy, the precursor alone first goes on depositing at 50 °C in rev-vdW-DF2. Only bare C atoms and chains become graphite, so any other fragments can jam the face, and delay that by over 100 K. Near or below the simulated amounts of Ni* and O*, DFT's layers rebuild the face or react, so their saturation is unsure, and a real face may go on reacting.", "rev-vdW-DF2": 323.0, "r²SCAN+rVV10": 348.0, "optB88-vdW": 323.0, "RPBE": 598.0}, {"member": "NiSi(111)", "note": "No temperature can be given in RPBE. Any metal from the precursor by itself grows at this compound face's rates, though it would soon cover the face, so such growth may be false. The precursor's carbon has no sink in the model's main runs, so any that stays shuts the face, and limits the growth by assumption. A lack of deposition by the precursor alone, or a window's upper end, is therefore no sign that it's stable. In the other limit, if its carbon can also become graphite with no barrier, which may be too easy, the precursor alone first goes on depositing at 250 °C in rev-vdW-DF2. Only bare C atoms and chains become graphite, so any other fragments can jam the face, and delay that by over 100 K.", "rev-vdW-DF2": 523.0, "r²SCAN+rVV10": 548.0, "optB88-vdW": 548.0}, {"member": "NiSi₂(111)", "note": "No temperature can be given in RPBE. With shared crowding, none. Any metal from the precursor by itself grows at this compound face's rates, though it would soon cover the face, so such growth may be false. The precursor's carbon has no sink in the model's main runs, so any that stays shuts the face, and limits the growth by assumption. A lack of deposition by the precursor alone, or a window's upper end, is therefore no sign that it's stable. In the other limit, if its carbon can also become graphite with no barrier, which may be too easy, the precursor alone first goes on depositing at 275 °C in rev-vdW-DF2. Only bare C atoms and chains become graphite, so any other fragments can jam the face, and delay that by over 100 K. Near or below the simulated amounts of Ni*, DFT's layers rebuild the face or react, so their saturation is unsure, and a real face may go on reacting.", "rev-vdW-DF2": 548.0, "r²SCAN+rVV10": 548.0, "optB88-vdW": 498.0}, {"member": "δ-Ni₂Si(100)", "note": "Perhaps lower in rev-vdW-DF2, r²SCAN+rVV10, optB88-vdW and RPBE. Any metal from the precursor by itself grows at this compound face's rates, though it would soon cover the face, so such growth may be false. The precursor's carbon has no sink in the model's main runs, so any that stays shuts the face, and limits the growth by assumption. A lack of deposition by the precursor alone, or a window's upper end, is therefore no sign that it's stable. In the other limit, if its carbon can also become graphite with no barrier, which may be too easy, the precursor alone first goes on depositing at 50 °C in rev-vdW-DF2. Only bare C atoms and chains become graphite, so any other fragments can jam the face, and delay that by over 100 K.", "rev-vdW-DF2": 323.0, "r²SCAN+rVV10": 323.0, "optB88-vdW": 323.0, "RPBE": 323.0}], "agreement": {"margin": 25.0, "all methods but RPBE": {"on_each_member's_sign": {"agree": 4, "disagree": 0}, "on_each_pair's_order": {"agree": 4, "disagree": 0, "too_close_to_tell": 2}}, "all methods": {"on_each_member's_sign": {"agree": 4, "disagree": 0}, "on_each_pair's_order": {"agree": 4, "disagree": 0, "too_close_to_tell": 2}}, "r²SCAN+rVV10 against rev-vdW-DF2": {"on_each_member's_sign": {"agree": 4, "disagree": 0}, "on_each_pair's_order": {"agree": 4, "disagree": 0, "too_close_to_tell": 2}, "mean_difference": 12.5, "mean_absolute_difference_as_percent_of_the_mean_size": 2.9, "mean_absolute_difference_in_changes_between_members_as_percent_of_their_mean_size": 11.4}, "optB88-vdW against rev-vdW-DF2": {"on_each_member's_sign": {"agree": 4, "disagree": 0}, "on_each_pair's_order": {"agree": 4, "disagree": 0, "too_close_to_tell": 2}, "mean_difference": -6.25, "mean_absolute_difference_as_percent_of_the_mean_size": 4.4, "mean_absolute_difference_in_changes_between_members_as_percent_of_their_mean_size": 25.7}, "RPBE against rev-vdW-DF2": {"on_each_member's_sign": {"agree": 2, "disagree": 0}, "on_each_pair's_order": {"agree": 0, "disagree": 0, "too_close_to_tell": 1}, "mean_difference": 138.0, "mean_absolute_difference_as_percent_of_the_mean_size": 42.6, "mean_absolute_difference_in_changes_between_members_as_percent_of_their_mean_size": null}}}, {"quantity": "the lowest temperature at which the precursor by itself goes on depositing if its carbon can also become graphite with no barrier, in K", "methods_and_checks": ["Our own mean-field simulations of thermal ALD on one face of the film, every 25 °C from 50 to 650 °C, with rate constants from plane-wave DFT: rev-vdW-DF2's structures and vibrations, and each functional's single points. Doses are 10 Pa of the precursor for 2 s and 100 Pa of each co-reactant for 10 s. optB88-vdW is close kin to rev-vdW-DF2, and RPBE has no dispersion, which can give a molecule a false barrier to landing. The model has only the film's own surface and buries free carbon only where a quantity says so, so it can miss the decomposition that ends a real window. It assumes that by-products never return, so that an uphill cycle can run, that a dose of Si or B limits itself, and that just one layer of a compound film can react in a cycle, and mixes freely. It also assumes that H and a co-reactant's own species don't crowd the precursor's, though in DFT's layers they do. Many windows rest on that, so a note gives rev-vdW-DF2's value with shared crowding where it differs. Each cycle has its own list of steps, whose choice can change a carbon-bearing precursor's growth hundreds of times, and decide whether there is any. A full layer can jam, since a step's products need their whole size in it, which can give a false lack of growth. Growth can be very sensitive to those sizes: making one residue 7% smaller cut one cycle's a hundredfold, and giving fragments that differ only in H their own sizes, in place of one, moved some onsets by over 200 K, in several functionals alike. Growth counts as the film's where it's near its composition, the precursor doesn't go on depositing with its residues, and no one foreign solid stays favoured, with over one atom a nm² of its foreign elements on the face, through all the doses (in unlimited growth, the precursor's) of the last cycle, or of most of the last ones where they swing. One usually is after some dose, so a real film may be impure. Growth doesn't count as self-limited where a longer dose of the precursor, or of a co-reactant with Al or Zn, was found to raise the deposit steeply, to several layers. All four functionals put every checked deposition from a halide, a carbonyl or RuO4 too far uphill, by about half of its enthalpy's mean size, so a lack of growth, or etching, may be false even where they agree. This model missed our pass mark against published processes (70% of each outcome right, and temperatures within 50 K, better than guessing their median and 75% in order). So did an earlier version, whose cases guided its changes. It ran at its own doses, on flat faces, and is fitted to no case, but wasn't built blind to any. Growth counted, self-limited or not, at any temperature that the paper tried, unless one foreign solid stayed favoured. The figures are rev-vdW-DF2's. Its new cases are too few for a pass. Of 6 processes that grew the metal, it grew it in 3, but all of those are just old cases with one more dose. In 6 that grew an oxide or a nitride, it grew no metal, but nothing else either. For 7 precursors, its temperatures of decomposition were a mean 219 K from the published ones (42% of the absolute temperature; +162 K with its sign), or 120 K (23%; +40 K) if their carbon can become graphite, against 85 K for guessing their median. Many of the published ones are only upper bounds, and one is disputed. On the old cases, which are no test of the changes, it grew the metal in 19 of the 24 that did (RPBE in 4, and rev-vdW-DF2 in 2 if every adsorbate crowds every other), and wrongly in 3 of the 11 that didn't. It was off by 78 K (16%; +58 K) in 18 lowest reported temperatures of growth, against 47 K for guessing, and by 267 K (50%; +255 K) in 8 of decomposition, or 126 K (24%; +37 K) with graphite, against 86 K. Temperatures outside 50 to 650 °C count as those ends, and without graphite 9 of the 15 precursors didn't decompose below 650 °C. Most of the processes that grew the metal burn the ligands of Ru, Rh or Ir, and none confirms the model's growth from a chloride, or of a silicide or an aluminide. The model also missed our pass mark on published processes for Co, Cu, Ni, Pt, W and four nitrides, with no silicide or aluminide among them. They were listed beforehand, but the model was then changed after runs on closely related cycles, and a few weren't calculated. In rev-vdW-DF2 it grew the metal in 13 of 15 that did (7 if every adsorbate crowds every other, and 4 in RPBE), though two of those were only a Cu precursor's own decomposition. The count stayed at 13 until more of nitrogen's steps were added, which made it 14, but that came after these results had been seen, so the gain is no test. It grew the metal in just 2 of 12 more that had been set aside as poorer tests. It grew a conducting nitride in 2 of 10 that did, and only from 450 °C. Of 28 that gave an oxide, another nitride or nothing, it wrongly grew the conductor in 11 (4 with that crowding), and nothing in 14. With O₂ or O₃ as the only co-reactant, all 12 processes of Co, Cu, Ni and W really gave oxides, but it gave the metal in 7. It was off by a mean 122 K (23% of the absolute temperature; +89 K with its sign) in 11 lowest reported temperatures of growth, most of all on the nitrides, against 79 K for guessing their median. In 11 temperatures of decomposition, many only bounds and none on Cu or Ni, it was off by 264 K (51%; +264 K), or 135 K (26%; +84 K) with graphite, against 66 K. Those figures count as 650 °C the 2 that didn't grow below that, and the 7 that didn't decompose (1 with graphite)."], "members": [{"member": "NiSi(010)", "note": "Perhaps lower in rev-vdW-DF2 and optB88-vdW. Any metal from the precursor by itself grows at this compound face's rates, though it would soon cover the face, so such growth may be false. The precursor's carbon has no sink in the model's main runs, so any that stays shuts the face, and limits the growth by assumption. A lack of deposition by the precursor alone, or a window's upper end, is therefore no sign that it's stable. In the other limit, if its carbon can also become graphite with no barrier, which may be too easy, the precursor alone first goes on depositing at 50 °C in rev-vdW-DF2. Only bare C atoms and chains become graphite, so any other fragments can jam the face, and delay that by over 100 K. Near or below the simulated amounts of Ni* and O*, DFT's layers rebuild the face or react, so their saturation is unsure, and a real face may go on reacting.", "rev-vdW-DF2": 323.0, "r²SCAN+rVV10": 348.0, "optB88-vdW": 323.0, "RPBE": 598.0}, {"member": "NiSi(111)", "note": "No temperature can be given in RPBE. Any metal from the precursor by itself grows at this compound face's rates, though it would soon cover the face, so such growth may be false. The precursor's carbon has no sink in the model's main runs, so any that stays shuts the face, and limits the growth by assumption. A lack of deposition by the precursor alone, or a window's upper end, is therefore no sign that it's stable. In the other limit, if its carbon can also become graphite with no barrier, which may be too easy, the precursor alone first goes on depositing at 250 °C in rev-vdW-DF2. Only bare C atoms and chains become graphite, so any other fragments can jam the face, and delay that by over 100 K.", "rev-vdW-DF2": 523.0, "r²SCAN+rVV10": 548.0, "optB88-vdW": 548.0}, {"member": "NiSi₂(111)", "note": "No temperature can be given in RPBE. With shared crowding, none. Any metal from the precursor by itself grows at this compound face's rates, though it would soon cover the face, so such growth may be false. The precursor's carbon has no sink in the model's main runs, so any that stays shuts the face, and limits the growth by assumption. A lack of deposition by the precursor alone, or a window's upper end, is therefore no sign that it's stable. In the other limit, if its carbon can also become graphite with no barrier, which may be too easy, the precursor alone first goes on depositing at 275 °C in rev-vdW-DF2. Only bare C atoms and chains become graphite, so any other fragments can jam the face, and delay that by over 100 K. Near or below the simulated amounts of Ni*, DFT's layers rebuild the face or react, so their saturation is unsure, and a real face may go on reacting.", "rev-vdW-DF2": 548.0, "r²SCAN+rVV10": 548.0, "optB88-vdW": 498.0}, {"member": "δ-Ni₂Si(100)", "note": "Perhaps lower in rev-vdW-DF2, r²SCAN+rVV10, optB88-vdW and RPBE. Any metal from the precursor by itself grows at this compound face's rates, though it would soon cover the face, so such growth may be false. The precursor's carbon has no sink in the model's main runs, so any that stays shuts the face, and limits the growth by assumption. A lack of deposition by the precursor alone, or a window's upper end, is therefore no sign that it's stable. In the other limit, if its carbon can also become graphite with no barrier, which may be too easy, the precursor alone first goes on depositing at 50 °C in rev-vdW-DF2. Only bare C atoms and chains become graphite, so any other fragments can jam the face, and delay that by over 100 K.", "rev-vdW-DF2": 323.0, "r²SCAN+rVV10": 323.0, "optB88-vdW": 323.0, "RPBE": 323.0}], "agreement": {"margin": 25.0, "all methods but RPBE": {"on_each_member's_sign": {"agree": 4, "disagree": 0}, "on_each_pair's_order": {"agree": 4, "disagree": 0, "too_close_to_tell": 2}}, "all methods": {"on_each_member's_sign": {"agree": 4, "disagree": 0}, "on_each_pair's_order": {"agree": 4, "disagree": 0, "too_close_to_tell": 2}}, "r²SCAN+rVV10 against rev-vdW-DF2": {"on_each_member's_sign": {"agree": 4, "disagree": 0}, "on_each_pair's_order": {"agree": 4, "disagree": 0, "too_close_to_tell": 2}, "mean_difference": 12.5, "mean_absolute_difference_as_percent_of_the_mean_size": 2.9, "mean_absolute_difference_in_changes_between_members_as_percent_of_their_mean_size": 11.4}, "optB88-vdW against rev-vdW-DF2": {"on_each_member's_sign": {"agree": 4, "disagree": 0}, "on_each_pair's_order": {"agree": 4, "disagree": 0, "too_close_to_tell": 2}, "mean_difference": -6.25, "mean_absolute_difference_as_percent_of_the_mean_size": 4.4, "mean_absolute_difference_in_changes_between_members_as_percent_of_their_mean_size": 25.7}, "RPBE against rev-vdW-DF2": {"on_each_member's_sign": {"agree": 2, "disagree": 0}, "on_each_pair's_order": {"agree": 0, "disagree": 0, "too_close_to_tell": 1}, "mean_difference": 138.0, "mean_absolute_difference_as_percent_of_the_mean_size": 42.6, "mean_absolute_difference_in_changes_between_members_as_percent_of_their_mean_size": null}}}, {"quantity": "the width of the film's window of self-limited growth up to 400 °C, in K (25 for each temperature in it)", "methods_and_checks": ["Our own mean-field simulations of thermal ALD on one face of the film, every 25 °C from 50 to 650 °C, with rate constants from plane-wave DFT: rev-vdW-DF2's structures and vibrations, and each functional's single points. Doses are 10 Pa of the precursor for 2 s and 100 Pa of each co-reactant for 10 s. optB88-vdW is close kin to rev-vdW-DF2, and RPBE has no dispersion, which can give a molecule a false barrier to landing. The model has only the film's own surface and buries free carbon only where a quantity says so, so it can miss the decomposition that ends a real window. It assumes that by-products never return, so that an uphill cycle can run, that a dose of Si or B limits itself, and that just one layer of a compound film can react in a cycle, and mixes freely. It also assumes that H and a co-reactant's own species don't crowd the precursor's, though in DFT's layers they do. Many windows rest on that, so a note gives rev-vdW-DF2's value with shared crowding where it differs. Each cycle has its own list of steps, whose choice can change a carbon-bearing precursor's growth hundreds of times, and decide whether there is any. A full layer can jam, since a step's products need their whole size in it, which can give a false lack of growth. Growth can be very sensitive to those sizes: making one residue 7% smaller cut one cycle's a hundredfold, and giving fragments that differ only in H their own sizes, in place of one, moved some onsets by over 200 K, in several functionals alike. Growth counts as the film's where it's near its composition, the precursor doesn't go on depositing with its residues, and no one foreign solid stays favoured, with over one atom a nm² of its foreign elements on the face, through all the doses (in unlimited growth, the precursor's) of the last cycle, or of most of the last ones where they swing. One usually is after some dose, so a real film may be impure. Growth doesn't count as self-limited where a longer dose of the precursor, or of a co-reactant with Al or Zn, was found to raise the deposit steeply, to several layers. All four functionals put every checked deposition from a halide, a carbonyl or RuO4 too far uphill, by about half of its enthalpy's mean size, so a lack of growth, or etching, may be false even where they agree. This model missed our pass mark against published processes (70% of each outcome right, and temperatures within 50 K, better than guessing their median and 75% in order). So did an earlier version, whose cases guided its changes. It ran at its own doses, on flat faces, and is fitted to no case, but wasn't built blind to any. Growth counted, self-limited or not, at any temperature that the paper tried, unless one foreign solid stayed favoured. The figures are rev-vdW-DF2's. Its new cases are too few for a pass. Of 6 processes that grew the metal, it grew it in 3, but all of those are just old cases with one more dose. In 6 that grew an oxide or a nitride, it grew no metal, but nothing else either. For 7 precursors, its temperatures of decomposition were a mean 219 K from the published ones (42% of the absolute temperature; +162 K with its sign), or 120 K (23%; +40 K) if their carbon can become graphite, against 85 K for guessing their median. Many of the published ones are only upper bounds, and one is disputed. On the old cases, which are no test of the changes, it grew the metal in 19 of the 24 that did (RPBE in 4, and rev-vdW-DF2 in 2 if every adsorbate crowds every other), and wrongly in 3 of the 11 that didn't. It was off by 78 K (16%; +58 K) in 18 lowest reported temperatures of growth, against 47 K for guessing, and by 267 K (50%; +255 K) in 8 of decomposition, or 126 K (24%; +37 K) with graphite, against 86 K. Temperatures outside 50 to 650 °C count as those ends, and without graphite 9 of the 15 precursors didn't decompose below 650 °C. Most of the processes that grew the metal burn the ligands of Ru, Rh or Ir, and none confirms the model's growth from a chloride, or of a silicide or an aluminide. The model also missed our pass mark on published processes for Co, Cu, Ni, Pt, W and four nitrides, with no silicide or aluminide among them. They were listed beforehand, but the model was then changed after runs on closely related cycles, and a few weren't calculated. In rev-vdW-DF2 it grew the metal in 13 of 15 that did (7 if every adsorbate crowds every other, and 4 in RPBE), though two of those were only a Cu precursor's own decomposition. The count stayed at 13 until more of nitrogen's steps were added, which made it 14, but that came after these results had been seen, so the gain is no test. It grew the metal in just 2 of 12 more that had been set aside as poorer tests. It grew a conducting nitride in 2 of 10 that did, and only from 450 °C. Of 28 that gave an oxide, another nitride or nothing, it wrongly grew the conductor in 11 (4 with that crowding), and nothing in 14. With O₂ or O₃ as the only co-reactant, all 12 processes of Co, Cu, Ni and W really gave oxides, but it gave the metal in 7. It was off by a mean 122 K (23% of the absolute temperature; +89 K with its sign) in 11 lowest reported temperatures of growth, most of all on the nitrides, against 79 K for guessing their median. In 11 temperatures of decomposition, many only bounds and none on Cu or Ni, it was off by 264 K (51%; +264 K), or 135 K (26%; +84 K) with graphite, against 66 K. Those figures count as 650 °C the 2 that didn't grow below that, and the 7 that didn't decompose (1 with graphite)."], "members": [{"member": "NiSi(010)", "note": "Any metal from the precursor by itself grows at this compound face's rates, though it would soon cover the face, so such growth may be false. The precursor's carbon has no sink in the model's main runs, so any that stays shuts the face, and limits the growth by assumption. A lack of deposition by the precursor alone, or a window's upper end, is therefore no sign that it's stable. In the other limit, if its carbon can also become graphite with no barrier, which may be too easy, the precursor alone first goes on depositing at 50 °C in rev-vdW-DF2. Only bare C atoms and chains become graphite, so any other fragments can jam the face, and delay that by over 100 K. In rev-vdW-DF2 at 50 to 175 °C a dose converts or removes nearly all of the main solid in the one layer within reach, so with a deeper reach it might go on. Near or below the simulated amounts of Ni* and O*, DFT's layers rebuild the face or react, so their saturation is unsure, and a real face may go on reacting.", "r²SCAN+rVV10": 0.0, "optB88-vdW": 0.0, "RPBE": 0.0}, {"member": "NiSi(111)", "note": "With shared crowding, 125 K. Any metal from the precursor by itself grows at this compound face's rates, though it would soon cover the face, so such growth may be false. The precursor's carbon has no sink in the model's main runs, so any that stays shuts the face, and limits the growth by assumption. A lack of deposition by the precursor alone, or a window's upper end, is therefore no sign that it's stable. In the other limit, if its carbon can also become graphite with no barrier, which may be too easy, the precursor alone first goes on depositing at 250 °C in rev-vdW-DF2. Only bare C atoms and chains become graphite, so any other fragments can jam the face, and delay that by over 100 K. In rev-vdW-DF2 at 275 to 400 °C a dose converts or removes nearly all of the main solid in the one layer within reach, so with a deeper reach it might go on.", "r²SCAN+rVV10": 0.0, "optB88-vdW": 0.0, "RPBE": 0.0}, {"member": "NiSi₂(111)", "note": "With shared crowding, 25 K. Any metal from the precursor by itself grows at this compound face's rates, though it would soon cover the face, so such growth may be false. The precursor's carbon has no sink in the model's main runs, so any that stays shuts the face, and limits the growth by assumption. A lack of deposition by the precursor alone, or a window's upper end, is therefore no sign that it's stable. In the other limit, if its carbon can also become graphite with no barrier, which may be too easy, the precursor alone first goes on depositing at 275 °C in rev-vdW-DF2. Only bare C atoms and chains become graphite, so any other fragments can jam the face, and delay that by over 100 K. Near or below the simulated amounts of Ni*, DFT's layers rebuild the face or react, so their saturation is unsure, and a real face may go on reacting.", "r²SCAN+rVV10": 0.0, "optB88-vdW": 0.0, "RPBE": 0.0}, {"member": "δ-Ni₂Si(100)", "note": "Any metal from the precursor by itself grows at this compound face's rates, though it would soon cover the face, so such growth may be false. The precursor's carbon has no sink in the model's main runs, so any that stays shuts the face, and limits the growth by assumption. A lack of deposition by the precursor alone, or a window's upper end, is therefore no sign that it's stable. In the other limit, if its carbon can also become graphite with no barrier, which may be too easy, the precursor alone first goes on depositing at 50 °C in rev-vdW-DF2. Only bare C atoms and chains become graphite, so any other fragments can jam the face, and delay that by over 100 K. Near or below the simulated amounts of Si*, DFT's layers rebuild the face or react, so their saturation is unsure, and a real face may go on reacting.", "r²SCAN+rVV10": 0.0, "optB88-vdW": 0.0, "RPBE": 0.0}]}]}